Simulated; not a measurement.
{"series": "Adsorption of Ti(NMe2)4 on bixbyite In₂O₃(111)", "what_changes": "how the surface is ended", "about": "These values are gathered from the members' own records, and the series may have further members that aren't given here. A pair of members is compared in the methods that have both. The methods disagree on it if two put it in opposite orders, each by more than any stated margin, and it's otherwise too close to tell if one is within that margin. Signs are counted likewise. A percentage is null where the mean size is within the margin. Agreement between methods doesn't show that they're right.", "quantities": [{"quantity": "adsorption energy, in eV", "methods_and_checks": ["Plane-wave PAW DFT, with one adsorbate in a periodic slab's cell. A learned potential proposed the poses, r²SCAN+rVV10 relaxed the best, and the other functionals took its lowest structure, which they relaxed again on metals and left as it was elsewhere, so another form may be lower in them. Each value is for the lowest structure found in which the adsorbate stays whole, counted from the clean slab and the free adsorbate, and is negative for binding. A member that reacted in every start, or in effect in its lowest structure, is missing. Reactions weren't searched for and no barrier was calculated, so a member with no remark on a lower product may be only metastable too. Members can also differ in their cell, as each one's coverage shows, and unlike surfaces in their slab's thickness and in how fully they're ended."], "members": [{"member": "bare bixbyite In₂O₃(111)", "note": "0.6 per nm²; Ti bonded to the surface's O at 2.13 Å; its class is unchecked against measurements", "r²SCAN+rVV10": -2.82, "rev-vdW-DF2": -2.15, "RPBE-D3": -2.11, "HSE06-D3": -2.81, "ωB97M-V": -2.86}, {"member": "fluorinated bixbyite In₂O₃(111), with 3.4 bridging F per nm²", "note": "0.6 per nm²; Ti bonded to the surface's F at 1.98 Å, with 1 In–F bond of the slab opened; its class is unchecked against measurements", "r²SCAN+rVV10": -2.7, "rev-vdW-DF2": -2.05, "RPBE-D3": -1.98, "HSE06-D3": -2.64, "ωB97M-V": -2.78}, {"member": "hydroxylated bixbyite In₂O₃(111), with 3.4 bridging OH per nm²", "note": "0.6 per nm²; Ti bonded to the surface's O at 2.01 Å, with 1 In–O bond of the slab opened; its class is unchecked against measurements", "r²SCAN+rVV10": -1.81, "rev-vdW-DF2": -1.16, "RPBE-D3": -1.2, "HSE06-D3": -1.77, "ωB97M-V": -1.86}], "agreement": {"margin": 0.05, "all methods": {"on_each_member's_sign": {"agree": 3, "disagree": 0}, "on_each_pair's_order": {"agree": 3, "disagree": 0}}, "rev-vdW-DF2 against r²SCAN+rVV10": {"on_each_member's_sign": {"agree": 3, "disagree": 0}, "on_each_pair's_order": {"agree": 3, "disagree": 0}, "mean_difference": 0.657, "mean_absolute_difference_as_percent_of_the_mean_size": 26.9, "mean_absolute_difference_in_changes_between_members_as_percent_of_their_mean_size": 2.0}, "RPBE-D3 against r²SCAN+rVV10": {"on_each_member's_sign": {"agree": 3, "disagree": 0}, "on_each_pair's_order": {"agree": 3, "disagree": 0}, "mean_difference": 0.68, "mean_absolute_difference_as_percent_of_the_mean_size": 27.8, "mean_absolute_difference_in_changes_between_members_as_percent_of_their_mean_size": 10.9}, "HSE06-D3 against r²SCAN+rVV10": {"on_each_member's_sign": {"agree": 3, "disagree": 0}, "on_each_pair's_order": {"agree": 3, "disagree": 0}, "mean_difference": 0.0367, "mean_absolute_difference_as_percent_of_the_mean_size": 1.5, "mean_absolute_difference_in_changes_between_members_as_percent_of_their_mean_size": 5.0}, "ωB97M-V against r²SCAN+rVV10": {"on_each_member's_sign": {"agree": 3, "disagree": 0}, "on_each_pair's_order": {"agree": 3, "disagree": 0}, "mean_difference": -0.0567, "mean_absolute_difference_as_percent_of_the_mean_size": 2.3, "mean_absolute_difference_in_changes_between_members_as_percent_of_their_mean_size": 4.0}}}]}